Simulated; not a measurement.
{"formula": "Ti3NbGa2", "space_group": "P-3m1", "property": "magnetic ground state among collinear orders", "method": {"name": "r²SCAN", "program": "dft", "known_error": "On metals with no moment on V to Ni or in an f shell in our tests, it told rightly whether a magnet has a net moment or is an antiferromagnet in 4 of 7, gave moments to 7 of 18 that have no magnetic order, and made weak magnets' moments several times too large. Its competing phases and elements may have used any of our builds. Put on one zero, their energies agreed within 0.13 meV per atom in nine of ten, but about one magnetic run in fifty ended in another state."}, "notes": ["The moments are spins alone, and a site's is that within a sphere whose radius is about 0.4 of its atom's shortest bond.", "A label such as Ti1 counts that element's sites, in the structure's order."], "caution": "Some of these results are doubtful; see the notes after them.", "values": {"magnetic_order": "antiferromagnetic", "kind_of_order_is_decided_in_this_method": true, "net_moment_μB_per_formula_unit": 0.0, "site_moments_μB": {"Ti1": [0.46, -0.46], "Ti2": [0.04, -0.04], "Nb": [0.06, -0.06]}, "list_of_orders": [{"order": "the ground state's order (spins opposed in 2/3 of the Ti1–Ti1 pairs at 4.54 Å)", "energy_meV_per_magnetic_atom": -5.3}, {"order": "parallel spins (0.3 μB on Ti)", "energy_meV_per_magnetic_atom": 0}, {"order": "no moments", "energy_meV_per_magnetic_atom": 2.5}]}, "structure": {"cell": {"a": 4.538, "c": 5.419}, "sites": [["Ti", "1a", 0, 0, 0], ["Ti", "2d", "1/3", "2/3", 0.2708], ["Nb", "1b", 0, 0, 0.5], ["Ga", "2d", "1/3", "2/3", 0.7639]], "relaxed_in": "r²SCAN", "starting_structure": "a guess, made by putting other elements into another crystal's structure, and relaxing or resizing it with learned potentials"}, "ground_state": {"method": "r²SCAN", "program": "dft", "energy_above_hull_meV_per_atom": 0}, "notes_on_the_results": {"notes": ["By their coarse meshes of k-points, the list's energies can be several meV off.", "Spins are opposed in 2/3 of the Ti1–Ti1 pairs at 4.54 Å and in none at 5.42 Å. The spins form alternating (100) layers, 3.9 Å apart. DFT often gives a metal weak moments that the real one lacks, so this one's may not be real.", "This is the lowest state found from five collinear starts. The list's distances and energies, per magnetic atom, are from rougher runs with fewer k-points, on the structure relaxed from parallel spins. With the full k-points, and relaxed only where that promised a gain, this state lies 4.9 meV per magnetic atom below parallel spins. Relaxing this order promised next to no gain, so its structure is the one to which the parallel start relaxed. The atoms that count as magnetic here are 1/3 of the Ti."]}}